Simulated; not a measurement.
{"series": "The ideal strength of wurtzite GaN in shear on (0 0 0 1) along [1 -1 0 0], by pressure", "what_changes": "the hydrostatic pressure", "about": "These values are gathered from the members' own records, and the series may have further members that aren't given here. A pair of members is compared in the methods that have both. The methods disagree on it if two put it in opposite orders, each by more than any stated margin, and it's otherwise too close to tell if one is within that margin. Signs are counted likewise. A percentage is null where the mean size is within the margin. Agreement between methods doesn't show that they're right.", "quantities": [{"quantity": "the peak stress, in GPa", "methods_and_checks": [{"for": ["-2 GPa", "4 GPa", "8 GPa"], "about": "The ideal strength is the first peak of the true stress against the engineering strain, along a path that keeps the cell's periodicity and the symmetry that the load leaves. It is an upper bound for a crystal with no defects, and real ones usually fail far below it. Each functional followed its own path in VASP 6.6.1 (a patched build), but any value of HSE06's is an estimate from a single point. Values of this sort haven't been checked against measurements."}, {"for": ["0 GPa"], "about": "The ideal strength is the first peak of the true stress against the engineering strain, along a path that keeps the cell's periodicity and the symmetry that the load leaves. It is an upper bound for a crystal with no defects, and real ones usually fail far below it. Each functional followed its own path in VASP 6.6.1 (a patched build), but any value of HSE06's is an estimate from a single point. On the cases calculated so far, the main method missed its check against published measurements, most of them taken from abstracts or at second hand: a crystal's lowest limit in shear differed from the stress at an indenter's first pop-in by 38% (1.9 GPa) at the median of 22 crystals, and was the higher in 12, and the order was right in 83% of the pairs whose measurements differ by over 30%."}], "members": [{"member": "-2 GPa", "r2SCAN": 21.5, "PBEsol": 19.8, "RPBE": 18.8, "HSE06": 22.0}, {"member": "0 GPa", "r2SCAN": 21.4, "PBEsol": 19.7, "RPBE": 18.8, "HSE06": 21.9}, {"member": "4 GPa", "r2SCAN": 21.1, "PBEsol": 19.3, "RPBE": 18.6, "HSE06": 21.7}, {"member": "8 GPa", "r2SCAN": 20.7, "PBEsol": 18.9, "RPBE": 18.4, "HSE06": 21.2}], "agreement": {"margin": 0.2, "all methods": {"on_each_member's_sign": {"agree": 4, "disagree": 0}, "on_each_pair's_order": {"agree": 2, "disagree": 0, "too_close_to_tell": 4}}, "PBEsol against r2SCAN": {"on_each_member's_sign": {"agree": 4, "disagree": 0}, "on_each_pair's_order": {"agree": 5, "disagree": 0, "too_close_to_tell": 1}, "mean_difference": -1.75, "mean_absolute_difference_as_percent_of_the_mean_size": 8.3, "mean_absolute_difference_in_changes_between_members_as_percent_of_their_mean_size": 14.8}, "RPBE against r2SCAN": {"on_each_member's_sign": {"agree": 4, "disagree": 0}, "on_each_pair's_order": {"agree": 2, "disagree": 0, "too_close_to_tell": 4}, "mean_difference": -2.52, "mean_absolute_difference_as_percent_of_the_mean_size": 11.9, "mean_absolute_difference_in_changes_between_members_as_percent_of_their_mean_size": 48.1}, "HSE06 against r2SCAN": {"on_each_member's_sign": {"agree": 4, "disagree": 0}, "on_each_pair's_order": {"agree": 4, "disagree": 0, "too_close_to_tell": 2}, "mean_difference": 0.525, "mean_absolute_difference_as_percent_of_the_mean_size": 2.5, "mean_absolute_difference_in_changes_between_members_as_percent_of_their_mean_size": 11.1}}}, {"quantity": "the strain at the peak, in per cent", "methods_and_checks": [{"for": ["-2 GPa", "4 GPa", "8 GPa"], "about": "The ideal strength is the first peak of the true stress against the engineering strain, along a path that keeps the cell's periodicity and the symmetry that the load leaves. It is an upper bound for a crystal with no defects, and real ones usually fail far below it. Each functional followed its own path in VASP 6.6.1 (a patched build), but any value of HSE06's is an estimate from a single point. Values of this sort haven't been checked against measurements."}, {"for": ["0 GPa"], "about": "The ideal strength is the first peak of the true stress against the engineering strain, along a path that keeps the cell's periodicity and the symmetry that the load leaves. It is an upper bound for a crystal with no defects, and real ones usually fail far below it. Each functional followed its own path in VASP 6.6.1 (a patched build), but any value of HSE06's is an estimate from a single point. On the cases calculated so far, the main method missed its check against published measurements, most of them taken from abstracts or at second hand: a crystal's lowest limit in shear differed from the stress at an indenter's first pop-in by 38% (1.9 GPa) at the median of 22 crystals, and was the higher in 12, and the order was right in 83% of the pairs whose measurements differ by over 30%."}], "members": [{"member": "-2 GPa", "r2SCAN": 33.4, "PBEsol": 33.3, "RPBE": 33.0}, {"member": "0 GPa", "r2SCAN": 33.3, "PBEsol": 33.1, "RPBE": 33.0}, {"member": "4 GPa", "r2SCAN": 33.0, "PBEsol": 31.5, "RPBE": 31.5}, {"member": "8 GPa", "r2SCAN": 31.5, "PBEsol": 31.5, "RPBE": 31.5}], "agreement": {"margin": 2.0, "all methods": {"on_each_member's_sign": {"agree": 4, "disagree": 0}, "on_each_pair's_order": {"agree": 0, "disagree": 0, "too_close_to_tell": 6}}, "PBEsol against r2SCAN": {"on_each_member's_sign": {"agree": 4, "disagree": 0}, "on_each_pair's_order": {"agree": 0, "disagree": 0, "too_close_to_tell": 6}, "mean_difference": -0.45, "mean_absolute_difference_as_percent_of_the_mean_size": 1.4, "mean_absolute_difference_in_changes_between_members_as_percent_of_their_mean_size": null}, "RPBE against r2SCAN": {"on_each_member's_sign": {"agree": 4, "disagree": 0}, "on_each_pair's_order": {"agree": 0, "disagree": 0, "too_close_to_tell": 6}, "mean_difference": -0.55, "mean_absolute_difference_as_percent_of_the_mean_size": 1.7, "mean_absolute_difference_in_changes_between_members_as_percent_of_their_mean_size": null}}}]}